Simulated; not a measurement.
{"reaction": "Zr(N(CH3)2)4 + SiH(NH2)3 → ZrH(N(CH3)2)3 + Si(NH2)3(N(CH3)2)", "site": "SiH(NH2)3 stands for a hydride on nitride. The surface is silicon nitride.", "what": "Exchange. It breaks Zr–N and Si–H, and makes Zr–H and Si–N.", "about": "In area-selective deposition, unwanted growth often starts at a few sites or flaws of the surface that should stay bare. This is one first reaction at such a site, of a precursor, a fragment of one, an inhibitor, a co-reactant or a by-product. The second reactant is a small molecule that stands for one site of a surface, and its other groups only cap the bonds that would go on into the solid. It's free in the gas, so it lacks the solid's stiffness, crowding and neighbouring sites, and a cap that bends round and binds can set a value or a trend. Each molecule is taken as a monomer, though some dimerise, as many of Al's do. The entropies and rates are those of two free molecules, so they don't give a chance of sticking to a surface. The reaction was listed by rule, so the same pair may react faster in another way, and its molecules may never have been made. A complex may be held by a cap, and needn't be the lowest. Formulas show which atoms were joined at the start, and no multiple bonds.", "method": {"program": "PySCF 2.15.1, in Gaussian basis sets with density fitting. Elements beyond Kr have scalar-relativistic core potentials, and lighter ones no relativity.", "search": "The learned potential OrbMol-v2 searched each molecule's shapes, conformers and spins. It sought the path from random guesses with the bonds half made, and by drawing the free molecules together, and followed each saddle down on both sides. Isomers of one complex are taken to interconvert freely.", "structures": "The lowest few forms of each molecule and the lowest path's saddles were relaxed in ωB97X-D3(BJ), in def2-TZVP with def2-SVP on C and H. So were that path's intermediates, and the reactants' complex and the deepest one where the potential binds them by over 34 kJ/mol, in one whole spin. That functional also gave the harmonic vibrations (by finite differences), the dipoles, the Mayer bond orders and the Hirshfeld charges, whose free atoms are spherical, spin-restricted Hartree–Fock ones.", "energies": "Single points on those structures in def2-TZVPD, with no counterpoise correction. ωB97M-V is the main method, and each molecule has the spin that is lowest in it. Open shells are unrestricted, and so is a singlet saddle, pair's complex or molecule with a partly filled d shell, where ωB97X-D3(BJ) finds that lower. Those states were tested for stability only in that functional, from which the others start. The d⁰ molecules of Cr, Ru and Os were tested too, unless a doubt says otherwise, but are taken as open shells only where all four functionals prefer that by 8 kJ/mol or more, since exact exchange favours it. Other singlet molecules are restricted and untested. r²SCAN has no exact exchange, and usually puts barriers too low. Spin–orbit coupling is left out, but for the levels of free O, OH and halogen atoms, which are from separate first-order PBE0 runs in our DFT code.", "thermal_terms": "Ideal gases at 1 bar, of rigid rotors with unscaled harmonic vibrations, each in one conformer. The entropy of modes under about 100 cm⁻¹ is damped by Grimme's formula. All the methods share these terms.", "rates": "Transition-state theory from the free reactants over each saddle, with Eckart's tunnelling. That is in series with their meeting, as hard spheres 5 Å across, and with the products' parting, by detailed balance with such a meeting (or for a single product, with its falling apart at kT/h). They're forward rates, in the limit of high pressure, with any complex in a steady state. An error of 10 kJ/mol changes one eightfold at 300 °C. The shared entropies' error can be tenfold too, and isn't in the spread."}, "known_errors": ["Against measurements on small molecules, ωB97M-V missed three of our five marks. Its reaction enthalpies are off by 7 kJ/mol on average (8%) in 27 cases with no transition metal, which passed, and by 20 (24%) in 14 with one, which missed. Its 16 rates of abstraction are off threefold on average, which passed. Its 12 other rates are off twentyfold, and their changes between like cases by 106%, which missed. The worst are its only two of transition metals: Ti(NMe2)4 with NH3 is ten million times too slow, for no known reason, and Fe(CO)4 with H2, which changes spin, 20,000 times too fast. Its 20 activation energies are off by 7 kJ/mol (42%), which missed. In that order CCSD(T), which lacks that Ti case, is off by 6%, 16%, elevenfold, eightfold and 21%. Four more cases have no calculated rate. Nearly all the rates are of silanes and germanes, and none is of Mo, W, Ru, Rh or Ir, nor of an exchange between centres, a silylation, an addition to an oxo or a transfer of O.", "In 47 random cases with a rate, most of them small, a separate search from other random starts gave one over ten times higher in 1 (2%), by 300,000 times, and over ten times lower in 2.", "DFT refines only the potential's lowest saddle for a stage, unless that fails. ", "No site's model was checked against a measurement on a surface. So a small difference between two sites may be chance."], "molecules": {"Zr(N(CH3)2)4": {"spin": "singlet", "reacting_bonds": ["Zr–N 2.05 Å, order 0.90"], "charges_e": ["Zr +0.67"], "dipole_D": 0.02, "symmetry_number": 2}, "SiH(NH2)3": {"spin": "singlet", "reacting_bonds": ["Si–H 1.49 Å, order 0.95"], "charges_e": ["Si +0.42"], "dipole_D": 1.11, "symmetry_number": 1}, "ZrH(N(CH3)2)3": {"spin": "singlet", "reacting_bonds": ["Zr–H 1.90 Å, order 0.96"], "charges_e": ["Zr +0.57"], "dipole_D": 2.26, "symmetry_number": 3}, "Si(NH2)3(N(CH3)2)": {"spin": "singlet", "reacting_bonds": ["Si–N 1.72 Å, order 1.11"], "charges_e": ["Si +0.47"], "dipole_D": 0.53, "symmetry_number": 1}}, "reaction_enthalpy_at_298_K_kJ_mol": {"ωB97M-V": 18.6, "PW6B95-D3(BJ)": 24.5, "PBE0-D3(BJ)": 25.9, "r²SCAN-D4": 26.0, "range": "7.4 kJ/mol, 31% of their mean size", "signs": "agree"}, "of_which_zero_point_kJ_mol": 2.3, "reaction_entropy_at_298_K_J_mol_K": -17.5, "ωB97M-V_reaction_free_energy_at_1_bar_kJ_mol": {"100 °C": 24.4, "200 °C": 24.8, "300 °C": 25.0, "400 °C": 25.1}, "paths": [{"whole_spin": "singlet", "tries": 112, "path": "The lowest found. A lower one may exist.", "stages": [{"imaginary_mode_cm-1": "80i", "enthalpy_over_the_free_reactants_at_298_K_kJ_mol": {"ωB97M-V": -45.5, "PW6B95-D3(BJ)": -50.7, "PBE0-D3(BJ)": -40.8, "r²SCAN-D4": -33.6, "range": "17.1 kJ/mol, 40% of their mean size", "signs": "agree"}, "of_which_zero_point_kJ_mol": 16.6, "entropy_at_298_K_J_mol_K": -241.3, "parting": ["Zr–N 2.33 Å, order 0.38", "Si–H 1.61 Å, order 0.65"], "forming": ["Zr–H 2.14 Å, order 0.29", "Si–N 1.90 Å, order 0.76"], "other_bonds_between_the_two": ["Zr–N 2.42 Å, order 0.36", "Zr–Si 2.88 Å, order 0.24"], "charge_on_the_first_reactants_atoms_e": 0.02, "structure_Å": "Zr 0.00 0.00 0.00; C 1.65 -0.21 2.55; H 1.98 -1.04 1.91; H 2.55 0.39 2.82; H 1.26 -0.64 3.50; N 0.66 0.60 1.87; C 0.25 1.74 2.66; H 1.10 2.40 2.91; H -0.22 1.43 3.62; H -0.48 2.35 2.12; C -1.19 2.83 -0.64; H -0.60 3.77 -0.58; H -2.04 3.02 -1.32; H -1.61 2.64 0.36; N -0.38 1.72 -1.09; C 0.12 1.93 -2.44; H 0.73 1.07 -2.76; H -0.71 2.05 -3.16; H 0.75 2.84 -2.50; C 2.72 0.09 -0.89; H 3.58 -0.35 -0.35; H 2.44 1.01 -0.34; H 3.09 0.42 -1.89; N 1.60 -0.82 -0.99; C 1.91 -2.05 -1.67; H 1.03 -2.70 -1.71; H 2.73 -2.60 -1.16; H 2.24 -1.87 -2.71; C -2.63 -0.25 1.84; H -1.94 -0.78 2.52; H -2.59 0.82 2.11; H -3.66 -0.59 2.04; N -2.24 -0.44 0.45; C -3.24 0.19 -0.43; H -2.92 0.10 -1.48; H -3.36 1.25 -0.20; H -4.22 -0.30 -0.32; N -0.39 -2.24 0.85; H -0.54 -2.31 1.85; H 0.29 -2.93 0.58; Si -1.85 -2.20 -0.18; H -1.11 -1.29 -1.29; N -3.25 -2.89 0.59; H -3.60 -3.81 0.36; H -3.69 -2.53 1.42; N -1.72 -3.45 -1.39; H -2.25 -4.31 -1.39; H -1.33 -3.24 -2.30"}], "lowest_complexes_found": [{"what": "the products' complex", "enthalpy_over_the_free_reactants_at_298_K_kJ_mol": {"ωB97M-V": -58.3, "PW6B95-D3(BJ)": -61.0, "PBE0-D3(BJ)": -51.8, "r²SCAN-D4": -43.5, "range": "17.5 kJ/mol, 33% of their mean size", "signs": "agree"}, "entropy_at_298_K_J_mol_K": -238.5, "parting": ["Zr–N 2.37 Å, order 0.35", "Si–H 1.72 Å, order 0.49"], "forming": ["Zr–H 2.03 Å, order 0.38", "Si–N 1.82 Å, order 0.84"], "other_bonds_between_the_two": ["Zr–Si 2.86 Å, order 0.20", "Zr–N 2.48 Å, order 0.33"], "charge_on_the_first_reactants_atoms_e": 0.01}, {"what": "the reactants' complex", "enthalpy_over_the_free_reactants_at_298_K_kJ_mol": {"ωB97M-V": -55.2, "PW6B95-D3(BJ)": -53.4, "PBE0-D3(BJ)": -51.4, "r²SCAN-D4": -47.6, "range": "7.6 kJ/mol, 15% of their mean size", "signs": "agree"}, "entropy_at_298_K_J_mol_K": -196.6, "parting": ["Zr–N 2.05 Å, order 0.95", "Si–H 1.48 Å, order 0.95"], "forming": ["Zr–H 3.87 Å, order 0.00", "Si–N 3.27 Å, order 0.02"], "other_bonds_between_the_two": ["Zr–N 2.54 Å, order 0.29"], "charge_on_the_first_reactants_atoms_e": -0.15}]}], "rates": {"°C": [100, 200, 300, 400], "log10_rate_constant_cm3_per_molecule_and_s": {"ωB97M-V": [-13.1, -13.6, -14.2, -14.6], "PW6B95-D3(BJ)": [-13.8, -13.3, -13.8, -14.2], "PBE0-D3(BJ)": [-14.1, -14.1, -14.7, -15.0], "r²SCAN-D4": [-14.4, -14.9, -15.3, -15.6], "range": [1.3, 1.6, 1.5, 1.4]}, "ωB97M-V_log10_chance_per_collision": [-3.6, -4.1, -4.8, -5.2], "ωB97M-V_limited_at_300_°C_by": "a saddle", "ωB97M-V_tunnelling_factor_at_the_highest_saddle": [1.0, 1.0, 1.0, 1.0]}, "doubts": ["Some of these results are doubtful; see the notes after them."], "notes_on_the_results": {"doubts": ["The highest saddle is also held by another of the model's groups (Zr–N 2.42 Å, order 0.36). Unless that is a neighbouring group of the site itself, a surface may not offer it, so the saddle may lie too low.", "Its highest saddle lies below the free reactants in electronic energy, where transition-state theory overstates the rate. No barrier was sought on the way into the complex before it."]}, "run_times": ["search over shapes, conformers and spins, with the learned potential OrbMol-v2, 2 runs (29 to 37 atoms): 101 to 177 s each on 16 vCPUs (AMD EPYC).", "ωB97X-D3(BJ) relaxations and vibrations, and single points in four functionals, in PySCF, 2 runs (29 to 37 atoms): 1,481 to 5,723 s each on 16 vCPUs (AMD EPYC).", "search over shapes, conformers and spins, with the learned potential OrbMol-v2, 2 runs (11 to 19 atoms): 30 to 67 s each on 4 vCPUs (AMD EPYC).", "ωB97X-D3(BJ) relaxations and vibrations, and single points in four functionals, in PySCF, 2 runs (11 to 19 atoms): 147 to 591 s each on 8 vCPUs (AMD EPYC).", "search for a reaction's path, with the learned potential OrbMol-v2 (48 atoms): 6,795 s on 16 vCPUs (AMD EPYC).", "ωB97X-D3(BJ) saddle search and vibrations, and single points in four functionals, in PySCF (48 atoms): 12,618 s on 32 vCPUs (AMD EPYC).", "ωB97X-D3(BJ) relaxation of a complex, its vibrations, and single points in four functionals, in PySCF, 2 runs (48 atoms): 12,564 to 14,204 s each on 32 vCPUs (AMD EPYC, Intel Xeon)."]}